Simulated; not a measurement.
{"material": "Pmn2₁ Cu₂ZnSiS₄(110) on P-4m2 CdZnTe₂(001) [zincblende (100)]", "family": "junctions of semiconductors and insulators", "design": {"substrate": "CdZnTe2", "film": "Cu2ZnSiS4", "fit": 1}, "method": "One abrupt interface between two stoichiometric slabs in vacuum, at 0 K, with the film strained to the substrate. Indices are on the axes of each space group's standard setting. Each crystal was relaxed beforehand in r²SCAN+rVV10 in VASP. The learned potential PET-MAD ranked its faces and endings, and with D3 chose the arrangement, and but for magnetic metals and some other magnets set the film's thinning and inner displacements and each slab's far face, which DFT holds as they are. r²SCAN+rVV10 in our DFT code (PAW, 480 eV, dipole correction) relaxed up to 6 Å on each side of the interface, and the same atoms of each slab alone, for up to three pairs of endings. The values are those of the pair with the highest work of separation less the cost of its two cuts, which is the potential's less what the bare slabs gain in DFT. Band edges are those of the unstrained bulk crystals in HSE06, plus any spin–orbit shift from r²SCAN in VASP, lined up by the atoms' potentials in each slab's middle, and followed to the interface along any field there.", "check_against_measurements": {"summary": "The valence offsets were compared with published measurements on 103 pairs, whatever face was measured, and the conduction offsets on 40, many of them derived from measured gaps. They were 0.91 and 0.93 eV off (root mean square). Half of the valence offsets were within 0.38 eV, but 19 missed by over 1 eV, and the worst by 3.9 eV. Sorted afterwards, those with a face that is said to be made neutral by a partly filled plane, or with a warning of a field, did no better than predicting no change, and those with a gap of over 6 eV were about 1.2 eV off. The work and the dipole are unchecked. About a fifth of the library was added after this comparison: most of its magnets, ordered alloys and semimetals, every crystal of over 24 atoms, and those with Pr, Nd or a noble gas.", "properties": {"valence offset": {"bar": "missed, with a mean error in a change of 0.92 eV, against a bar of 0.35 and 1.76 for predicting no change", "least_change_taken_as_resolved": "0.95 eV"}, "conduction offset": {"bar": "missed, with a mean error in a change of 0.70 eV, against a bar of 0.35 and 1.42 for predicting no change", "least_change_taken_as_resolved": "0.95 eV"}}}, "warnings": ["Under this face, CdZnTe₂'s ordered cell has planes with unlike shares of Cd and Zn, where a random alloy's are alike. So its bare levels and the values belong to this ordering and ending, and needn't be the alloy's.", "CdZnTe₂ is a small ordered cell, which stands for a crystal whose mixed atoms are usually disordered. Its gap and band edges may differ from a random one's by a few tenths of an eV.", "Nothing tests how far the two crystals would react in time, or whether this interface could be grown. Other faces, endings or oxygen contents can give very different values."], "caution": "Some of these results are doubtful; see the notes after them.", "substrate": {"formula": "CdZnTe2", "space_group": "P-4m2", "lattice_lengths_A": [4.431, 4.431, 6.381], "face": "(001)", "cells_in_the_ending": 2, "outer_planes_before_relaxing": "Zn, Te₂ at 1.5 Å", "on_the_relaxed_bare_face": "each element's outermost atom lies at a depth of 0.0 Å for Te, 0.0 Å for Zn and 1.8 Å for Cd", "hse06_gap_eV": 1.53, "r2scan_rvv10_gap_without_spin_orbit_coupling_eV": 1.36, "spin_orbit_coupling_included": true, "bare_ionisation_energy_eV": 5.2, "bare_electron_affinity_eV": 3.67}, "film": {"formula": "Cu2ZnSiS4", "space_group": "Pmn2_1", "lattice_lengths_A": [7.283, 6.384, 6.099], "face": "(110)", "cells_in_the_ending": 1, "outer_planes_before_relaxing": "ZnS, CuS at 0.4 Å, CuS at 1.1 Å, SiS at 1.6 Å", "on_the_relaxed_bare_face": "each element's outermost atom lies at a depth of 0.0 Å for S, 0.7 Å for Zn, 0.9 Å for Cu and 1.5 Å for Si", "note": "The lattice lengths are the unstrained crystal's, and the bare levels the strained film's.", "hse06_gap_eV": 2.7, "r2scan_rvv10_gap_without_spin_orbit_coupling_eV": 1.81, "spin_orbit_coupling_included": true, "bare_ionisation_energy_eV": 5.67, "bare_electron_affinity_eV": 2.97}, "fit": "2 cells of Cu₂ZnSiS₄(110) on 6 of CdZnTe₂(001), with [001] along [110], in 117.8 Å² and 224 atoms; the film is strained by +2.7% and −2.9% in the plane and +0.5% along its normal", "values": {"valence_offset_eV": -0.45, "conduction_offset_eV": 0.72, "work_of_separation_J_per_m2": 0.34, "shortest_distance_across_A": 2.39, "interface_dipole_eV": 0.02, "alignment": "straddling (type I), with the lower conduction edge in CdZnTe₂ and the higher valence edge in CdZnTe₂"}, "standard_errors": {}, "definitions": {"valence_offset_eV": "The film's valence edge less the substrate's.", "conduction_offset_eV": "The film's conduction edge less the substrate's.", "work_of_separation_J_per_m2": "The energy to part the interface into two relaxed slabs, with the film still strained.", "shortest_distance_across_A": "The shortest distance between an atom of the substrate and one of the film.", "interface_dipole_eV": "How far joining raises the film's levels against the substrate's, from where a common vacuum level puts them."}, "search": ["the learned potential PET-MAD, with D3's dispersion, relaxed 32 placings, and has a work of separation of 0.35 J/m² for this one", "CdZnTe₂(001) is made neutral by a partly filled outer plane, and ends, before relaxing and in 2 cells of its face, in Zn, Te₂ at 1.5 Å", "Cu₂ZnSiS₄ ends, before relaxing and in one cell of its face, in ZnS, CuS at 0.4 Å, CuS at 1.1 Å, SiS at 1.6 Å", "CdZnTe₂'s indices are on its ordered cell's axes, and its (001) is the (100) face of its parent zincblende"], "other_endings": [], "bonding": "shortest distance across 2.39 Å (S–Zn, the film's atom first); contacts within 1.17 times their covalent radii and 0.7 Å of both atoms' shortest: S–Zn 2.5 per nm² at 2.39–2.65 Å, Zn–Te 1.7 per nm² at 2.67–2.71 Å, Cu–Zn 0.8 per nm² at 2.67 Å, Cu–Te 0.8 per nm² at 2.77 Å", "structure": {"cell_A": [[4.431, 4.431, 0.0], [-13.292, 13.292, 0.0], [0.0, 0.0, 57.6]], "symbols": "Zn Te Te Cd Cd Te Te Zn Zn Te Te Cd Cd Te Te Zn Zn Te Te Cd Cd Te Te Zn Zn Te Te Cd Cd Te Te Zn Zn Te Te Cd Cd Te Te Zn Zn Te Te Cd Cd Te Te Zn Zn Te Te Cd Cd Te Te Zn Zn Te Te Cd Cd Te Te Zn Zn Te Te Cd Cd Te Te Zn Zn Te Te Cd Cd Te Te Zn Zn Te Te Cd Cd Te Te Zn Zn Te Te Cd Cd Te Te Zn Zn S Cu S Cu S Si S S Si S Cu S Cu S Zn Zn S Cu S Cu S Si S S Si S Cu S Cu S Zn Zn S Cu S Cu S Si S S Si S Cu S Cu S Zn Zn S Cu S Cu S Si S S Si S Cu S Cu S Zn Zn S Cu S Cu S Si S S Si S Cu S Cu S Zn Zn S Cu S Cu S Si S S Si S Cu S Cu S Zn Zn S Cu S Cu S Si S S Si S Cu S Cu S Zn Zn S Cu S Cu S Si S S Si S Cu S Cu S Zn", "substrate_atoms": 96, "positions_from_the_learned_potential_A": [[2.22, 2.22, 7.1], [2.22, 4.67, 7.1], [-2.21, 4.21, 7.1], [-13.28, 13.29, 8.88], [0.01, 4.43, 8.88], [-0.01, 6.64, 10.62], [0.01, 2.21, 10.62], [2.22, 2.22, 12.07], [2.22, 6.65, 12.07], [2.22, 4.43, 13.54], [-2.22, 4.43, 13.54], [0.0, 0.0, 15.26], [0.0, 4.43, 15.26], [0.0, 6.65, 16.99], [0.0, 2.22, 16.99], [2.22, 2.22, 18.45], [2.22, 6.65, 18.45], [2.22, 4.43, 19.92], [-2.22, 4.43, 19.92], [0.0, 0.0, 21.64], [0.0, 4.43, 21.64], [0.0, 6.65, 23.37], [0.0, 2.22, 23.37], [2.22, 2.22, 24.83], [2.22, 6.65, 24.83], [2.37, 4.45, 26.3], [-2.29, 4.44, 26.26], [-13.1, 13.3, 28.08], [0.03, 4.78, 27.78], [-0.25, 6.63, 29.82], [0.2, 2.51, 29.45], [2.22, 6.51, 30.26], [-2.21, 6.65, 7.1], [-2.21, 9.1, 7.1], [-6.64, 8.64, 7.1], [-4.42, 4.43, 8.88], [-4.42, 8.86, 8.88], [-4.44, 11.08, 10.62], [-4.42, 6.64, 10.62], [-2.22, 6.65, 12.07], [-2.22, 11.08, 12.07], [-2.22, 8.86, 13.54], [-6.65, 8.86, 13.54], [-4.43, 4.43, 15.26], [-4.43, 8.86, 15.26], [-4.43, 11.08, 16.99], [-4.43, 6.65, 16.99], [-2.22, 6.65, 18.45], [-2.22, 11.08, 18.45], [-2.22, 8.86, 19.92], [-6.65, 8.86, 19.92], [-4.43, 4.43, 21.64], [-4.43, 8.86, 21.64], [-4.43, 11.08, 23.37], [-4.43, 6.65, 23.37], [-2.22, 6.65, 24.83], [-2.22, 11.08, 24.83], [-2.25, 8.84, 26.28], [-6.76, 8.82, 26.28], [-0.05, 8.79, 28.05], [-4.5, 8.48, 27.91], [-4.94, 10.79, 29.51], [-4.47, 6.48, 29.88], [-2.53, 10.96, 30.18], [-6.64, 11.08, 7.1], [-6.64, 13.53, 7.1], [-11.07, 13.07, 7.1], [-8.85, 8.86, 8.88], [-8.85, 13.29, 8.88], [-8.87, 15.51, 10.62], [-8.85, 11.07, 10.62], [-6.65, 11.08, 12.07], [-6.65, 15.51, 12.07], [-6.65, 13.29, 13.54], [-11.08, 13.29, 13.54], [-8.86, 8.86, 15.26], [-8.86, 13.29, 15.26], [-8.86, 15.51, 16.99], [-8.86, 11.08, 16.99], [-6.65, 11.08, 18.45], [-6.65, 15.51, 18.45], [-6.65, 13.29, 19.92], [-11.08, 13.29, 19.92], [-8.86, 8.86, 21.64], [-8.86, 13.29, 21.64], [-8.86, 15.51, 23.37], [-8.86, 11.08, 23.37], [-6.65, 11.08, 24.83], [-6.65, 15.51, 24.83], [-6.7, 13.31, 26.31], [-10.96, 13.31, 26.31], [-4.54, 13.39, 28.07], [-8.84, 13.38, 28.2], [-8.64, 15.68, 29.99], [-8.5, 11.1, 29.8], [-10.73, 10.87, 30.93], [1.38, 6.14, 49.84], [0.08, 4.4, 50.5], [-1.87, 4.98, 49.57], [-3.75, 3.86, 49.98], [-2.89, 10.26, 48.74], [-4.28, 8.71, 49.41], [0.54, 2.98, 48.97], [-0.96, 1.39, 49.02], [-1.76, 6.65, 48.09], [-0.19, 8.13, 48.04], [-5.42, 5.63, 47.62], [-3.91, 7.37, 47.64], [0.59, 3.93, 47.01], [2.19, 5.58, 47.09], [-3.14, 3.22, 46.56], [-1.48, 4.92, 46.55], [-2.06, 9.91, 45.55], [-3.7, 8.24, 45.56], [0.88, 2.46, 45.26], [-0.8, 0.92, 45.21], [0.24, 7.53, 44.53], [-1.39, 5.93, 44.43], [-3.32, 6.78, 44.06], [-4.82, 5.24, 43.99], [1.14, 3.71, 43.35], [2.68, 5.22, 43.28], [-2.6, 2.72, 42.92], [-1.0, 4.34, 42.82], [-3.19, 7.73, 42.14], [-1.64, 9.4, 42.08], [-0.3, 0.4, 41.76], [1.37, 2.06, 41.73], [0.85, 7.01, 40.79], [-0.81, 5.33, 40.76], [-2.88, 6.22, 40.43], [-4.56, 4.68, 40.38], [3.12, 4.64, 39.71], [1.5, 3.05, 39.6], [-0.43, 3.89, 39.23], [-1.93, 2.35, 39.17], [-2.62, 7.47, 38.52], [-1.08, 8.98, 38.46], [-6.36, 6.48, 38.09], [-4.76, 8.1, 37.99], [-0.29, 4.8, 37.29], [1.21, 6.49, 37.3], [-4.03, 4.16, 36.97], [-2.36, 5.81, 36.95], [3.65, 4.05, 35.99], [-4.53, 9.21, 35.97], [-0.14, 3.31, 35.48], [2.66, 6.12, 35.57], [-0.44, 8.41, 34.88], [-2.16, 6.86, 34.87], [-4.04, 7.78, 34.45], [-5.49, 6.18, 34.43], [0.16, 4.46, 33.49], [1.66, 6.03, 33.67], [0.89, 7.91, 33.13], [-2.0, 4.9, 33.8], [-3.72, 8.71, 32.55], [-2.63, 10.61, 32.86], [3.13, 5.49, 32.21], [0.56, 2.61, 32.09], [-5.26, 12.78, 49.84], [-6.56, 11.05, 50.5], [-8.52, 11.62, 49.57], [-10.4, 10.51, 49.98], [-9.54, 16.91, 48.74], [-10.93, 15.36, 49.41], [-6.11, 9.62, 48.97], [-7.61, 8.03, 49.02], [-8.41, 13.3, 48.09], [-6.84, 14.78, 48.04], [-12.07, 12.28, 47.62], [-10.56, 14.02, 47.64], [-6.05, 10.58, 47.01], [-4.45, 12.23, 47.09], [-9.79, 9.87, 46.56], [-8.13, 11.56, 46.55], [-8.7, 16.56, 45.55], [-10.34, 14.89, 45.56], [-5.77, 9.11, 45.26], [-7.44, 7.57, 45.21], [-6.41, 14.17, 44.53], [-8.03, 12.58, 44.43], [-9.97, 13.43, 44.06], [-11.46, 11.89, 43.99], [-5.5, 10.36, 43.35], [-3.97, 11.86, 43.28], [-9.25, 9.36, 42.92], [-7.64, 10.99, 42.82], [-9.83, 14.38, 42.14], [-8.28, 16.05, 42.08], [-6.95, 7.05, 41.76], [-5.27, 8.7, 41.73], [-5.79, 13.66, 40.79], [-7.46, 11.98, 40.76], [-9.52, 12.86, 40.43], [-11.2, 11.33, 40.38], [-3.52, 11.28, 39.71], [-5.15, 9.69, 39.6], [-7.08, 10.54, 39.23], [-8.58, 9.0, 39.17], [-9.26, 14.12, 38.52], [-7.72, 15.62, 38.46], [-13.01, 13.12, 38.09], [-11.4, 14.74, 37.99], [-6.91, 11.49, 37.3], [-5.35, 13.15, 37.23], [-10.7, 10.79, 36.94], [-9.02, 12.42, 36.99], [-2.85, 10.87, 35.93], [1.95, 2.4, 35.93], [-6.6, 10.12, 35.44], [-8.27, 8.54, 35.49], [-7.29, 15.0, 34.91], [-8.94, 13.43, 34.91], [-10.92, 14.18, 34.48], [-12.45, 12.65, 34.35], [-6.24, 11.35, 33.48], [-4.72, 12.9, 33.52], [-10.16, 10.32, 33.22], [-8.44, 11.68, 33.65], [-10.73, 14.86, 32.51], [-9.37, 16.66, 32.48], [-7.56, 8.23, 32.09], [-5.69, 9.78, 31.9]], "relaxed_positions_A": [[2.22, 2.22, 7.1], [2.22, 4.67, 7.1], [-2.21, 4.21, 7.1], [-13.28, 13.29, 8.88], [0.01, 4.43, 8.88], [-0.01, 6.64, 10.62], [0.01, 2.21, 10.62], [2.22, 2.22, 12.07], [2.22, 6.65, 12.07], [2.22, 4.43, 13.54], [-2.22, 4.43, 13.54], [0.0, 0.0, 15.26], [0.0, 4.43, 15.26], [0.0, 6.65, 16.99], [0.0, 2.22, 16.99], [2.22, 2.22, 18.45], [2.22, 6.65, 18.45], [2.22, 4.43, 19.92], [-2.22, 4.43, 19.92], [0.0, 0.0, 21.64], [0.0, 4.43, 21.64], [0.0, 6.65, 23.37], [0.0, 2.22, 23.37], [2.22, 2.22, 24.83], [2.22, 6.65, 24.83], [2.36, 4.45, 26.3], [-2.29, 4.43, 26.26], [-13.11, 13.3, 28.08], [0.02, 4.79, 27.77], [-0.24, 6.62, 29.82], [0.2, 2.51, 29.44], [2.23, 6.51, 30.25], [-2.21, 6.65, 7.1], [-2.21, 9.1, 7.1], [-6.64, 8.64, 7.1], [-4.42, 4.43, 8.88], [-4.42, 8.86, 8.88], [-4.44, 11.08, 10.62], [-4.42, 6.64, 10.62], [-2.22, 6.65, 12.07], [-2.22, 11.08, 12.07], [-2.22, 8.86, 13.54], [-6.65, 8.86, 13.54], [-4.43, 4.43, 15.26], [-4.43, 8.86, 15.26], [-4.43, 11.08, 16.99], [-4.43, 6.65, 16.99], [-2.22, 6.65, 18.45], [-2.22, 11.08, 18.45], [-2.22, 8.86, 19.92], [-6.65, 8.86, 19.92], [-4.43, 4.43, 21.64], [-4.43, 8.86, 21.64], [-4.43, 11.08, 23.37], [-4.43, 6.65, 23.37], [-2.22, 6.65, 24.83], [-2.22, 11.08, 24.83], [-2.26, 8.84, 26.29], [-6.75, 8.82, 26.29], [-0.05, 8.78, 28.04], [-4.51, 8.48, 27.92], [-4.91, 10.81, 29.52], [-4.45, 6.47, 29.88], [-2.5, 10.94, 30.19], [-6.64, 11.08, 7.1], [-6.64, 13.53, 7.1], [-11.07, 13.07, 7.1], [-8.85, 8.86, 8.88], [-8.85, 13.29, 8.88], [-8.87, 15.51, 10.62], [-8.85, 11.07, 10.62], [-6.65, 11.08, 12.07], [-6.65, 15.51, 12.07], [-6.65, 13.29, 13.54], [-11.08, 13.29, 13.54], [-8.86, 8.86, 15.26], [-8.86, 13.29, 15.26], [-8.86, 15.51, 16.99], [-8.86, 11.08, 16.99], [-6.65, 11.08, 18.45], [-6.65, 15.51, 18.45], [-6.65, 13.29, 19.92], [-11.08, 13.29, 19.92], [-8.86, 8.86, 21.64], [-8.86, 13.29, 21.64], [-8.86, 15.51, 23.37], [-8.86, 11.08, 23.37], [-6.65, 11.08, 24.83], [-6.65, 15.51, 24.83], [-6.7, 13.31, 26.32], [-10.96, 13.31, 26.31], [-4.53, 13.41, 28.06], [-8.85, 13.38, 28.19], [-8.64, 15.67, 29.98], [-8.5, 11.12, 29.81], [-10.74, 10.88, 30.93], [1.38, 6.15, 49.86], [0.08, 4.41, 50.52], [-1.87, 4.99, 49.59], [-3.75, 3.87, 49.99], [-2.89, 10.27, 48.75], [-4.28, 8.72, 49.43], [0.54, 2.99, 48.99], [-0.96, 1.4, 49.04], [-1.76, 6.66, 48.11], [-0.19, 8.14, 48.05], [-5.42, 5.64, 47.63], [-3.91, 7.38, 47.65], [0.59, 3.94, 47.02], [2.2, 5.59, 47.1], [-3.14, 3.23, 46.58], [-1.48, 4.93, 46.57], [-2.05, 9.92, 45.57], [-3.69, 8.25, 45.57], [0.88, 2.47, 45.27], [-0.8, 0.93, 45.22], [0.24, 7.54, 44.55], [-1.39, 5.94, 44.44], [-3.32, 6.79, 44.07], [-4.82, 5.25, 44.01], [1.15, 3.72, 43.36], [2.68, 5.23, 43.3], [-2.6, 2.73, 42.93], [-1.0, 4.35, 42.83], [-3.18, 7.74, 42.15], [-1.64, 9.41, 42.1], [-0.3, 0.41, 41.77], [1.37, 2.07, 41.74], [0.85, 7.02, 40.8], [-0.81, 5.34, 40.78], [-2.88, 6.23, 40.45], [-4.56, 4.69, 40.4], [3.13, 4.65, 39.72], [1.5, 3.06, 39.62], [-0.43, 3.9, 39.25], [-1.93, 2.36, 39.19], [-2.61, 7.48, 38.54], [-1.08, 8.99, 38.47], [-6.36, 6.49, 38.11], [-4.76, 8.11, 38.01], [-0.3, 4.8, 37.3], [1.22, 6.5, 37.3], [-4.05, 4.16, 36.97], [-2.38, 5.81, 36.96], [3.66, 4.04, 36.0], [-4.54, 9.2, 35.98], [-0.14, 3.31, 35.49], [2.68, 6.12, 35.59], [-0.5, 8.41, 34.88], [-2.17, 6.84, 34.88], [-4.04, 7.78, 34.46], [-5.51, 6.19, 34.43], [0.18, 4.45, 33.51], [1.68, 6.03, 33.68], [0.89, 7.91, 33.17], [-1.97, 4.89, 33.8], [-3.73, 8.7, 32.55], [-2.63, 10.61, 32.84], [3.14, 5.49, 32.21], [0.56, 2.6, 32.09], [-5.26, 12.79, 49.86], [-6.56, 11.06, 50.52], [-8.52, 11.63, 49.59], [-10.39, 10.52, 49.99], [-9.54, 16.92, 48.75], [-10.92, 15.37, 49.43], [-6.11, 9.63, 48.99], [-7.61, 8.04, 49.04], [-8.41, 13.31, 48.11], [-6.84, 14.79, 48.05], [-12.06, 12.29, 47.63], [-10.56, 14.03, 47.65], [-6.05, 10.59, 47.02], [-4.45, 12.24, 47.1], [-9.78, 9.88, 46.58], [-8.13, 11.57, 46.57], [-8.7, 16.56, 45.57], [-10.34, 14.9, 45.57], [-5.76, 9.12, 45.27], [-7.44, 7.58, 45.22], [-6.41, 14.18, 44.55], [-8.03, 12.59, 44.44], [-9.96, 13.44, 44.07], [-11.46, 11.9, 44.01], [-5.5, 10.37, 43.36], [-3.96, 11.87, 43.3], [-9.25, 9.37, 42.93], [-7.64, 11.0, 42.83], [-9.83, 14.39, 42.15], [-8.28, 16.06, 42.1], [-6.95, 7.06, 41.77], [-5.27, 8.71, 41.74], [-5.79, 13.67, 40.8], [-7.45, 11.99, 40.78], [-9.52, 12.87, 40.45], [-11.2, 11.34, 40.4], [-3.52, 11.29, 39.72], [-5.14, 9.7, 39.62], [-7.08, 10.55, 39.25], [-8.57, 9.01, 39.19], [-9.26, 14.13, 38.54], [-7.72, 15.63, 38.47], [-13.0, 13.13, 38.11], [-11.4, 14.75, 38.01], [-6.9, 11.49, 37.31], [-5.35, 13.16, 37.24], [-10.71, 10.8, 36.96], [-9.02, 12.42, 37.0], [-2.85, 10.86, 35.95], [1.95, 2.4, 35.94], [-6.59, 10.12, 35.44], [-8.27, 8.55, 35.51], [-7.3, 15.02, 34.92], [-8.93, 13.44, 34.92], [-10.92, 14.18, 34.49], [-12.45, 12.66, 34.35], [-6.24, 11.36, 33.49], [-4.71, 12.91, 33.54], [-10.16, 10.33, 33.24], [-8.43, 11.68, 33.67], [-10.73, 14.88, 32.52], [-9.35, 16.66, 32.46], [-7.56, 8.24, 32.1], [-5.69, 9.78, 31.9]], "largest_force_eV_per_A": 0.023}, "notes_on_the_results": {"warnings": ["CdZnTe₂'s bare levels, and so the dipole, are those of its partly filled plane, and may be far from a real surface's. So may the line-up, where the crystals hardly bond.", "Alone, the slab of CdZnTe₂ has rearranged, moving an atom of Zn by 1.4 Å, much as in the joined cell. Its bare levels are that slab's, and the work is measured against it."]}, "run_times": ["structure search with the learned potential PET-MAD and D3 (224 atoms): 314 s on 16 vCPUs (Intel Xeon).", "r²SCAN+rVV10 potentials and edges of a bulk crystal in our DFT code, 2 runs (4 to 16 atoms): 5 to 27 s each on 16 vCPUs (AMD EPYC).", "HSE06 band edges of a bulk crystal in our DFT code, 2 runs (4 to 16 atoms): 8 to 15 s each on 16 vCPUs (AMD EPYC).", "r²SCAN+rVV10 relaxation of a slab in our DFT code (224 atoms): 1,323 s on 60 vCPUs (Intel Xeon).", "r²SCAN+rVV10 single point of a slab in our DFT code (224 atoms): 469 s on 60 vCPUs (AMD EPYC).", "r²SCAN+rVV10 relaxation of a slab in our DFT code, 2 runs (96 to 128 atoms): 134 to 315 s each on 16 vCPUs (AMD EPYC, Intel Xeon).", "r²SCAN+rVV10 single point of a slab in our DFT code, 2 runs (96 to 128 atoms): 100 to 130 s each on 16 vCPUs (AMD EPYC)."]}